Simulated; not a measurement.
{"formula": "Ba2AuSn2", "space_group": "C2/m", "property": "Bader charges", "method": {"name": "r²SCAN, with Bader's analysis of the density", "program": "our DFT code", "known_error": "In our tests on over 100 crystals, our DFT code's and VASP's mean charges of an element differed by 0.01 e in the median, and by about 0.3 e at most, in perchlorates, where our DFT code's match a calculation with all the electrons."}, "notes": ["Sites are numbered by element in the order of the structure's list, and are given only where an element's atoms differ by 0.05 e or more.", "A Bader charge is not an oxidation state: in a salt it's usually smaller, and in an alloy it also counts how the atoms share the space.", "Our own script averages the atoms' charges, and gives any maximum of the density on a bond between two like atoms of a non-metal or metalloid to those atoms.", "Electrons between the atoms, as in an electride, count as an atom's unless the density has a maximum there.", "The values leave out spin–orbit coupling."], "caution": "The crystal's structure or ground state is in some doubt; see the notes after the results.", "structure": {"cell": {"a": 12.777, "b": 4.859, "c": 13.28, "beta": 122.31}, "sites": [["Ba", "4i", 0.0613, 0, 0.3511], ["Ba", "4i", 0.2035, 0, 0.105], ["Au", "4i", 0.25, 0, 0.6898], ["Sn", "4i", 0.3705, 0, 0.4163], ["Sn", "4i", 0.5003, 0, 0.1123]], "relaxed_in": "r²SCAN", "starting_structure": "a guess, made by putting other elements into a known structure and scaling its cell"}, "values": {"mean_charges_e": {"Ba": 1.26, "Au": -1.04, "Sn": -0.74}, "charges_of_unlike_sites_e": {"Ba1": 1.31, "Ba2": 1.22, "Sn1": -0.49, "Sn2": -1.0}, "mean_basin_volumes_Å3": {"Ba": 30.5, "Au": 33.7, "Sn": 39.7}}, "ground_state": {"method": "r²SCAN", "program": "our DFT code", "energy_above_hull_meV_per_atom": 36, "magnetic_order": "none"}, "notes_on_the_results": {"notes": ["The remaining notes are on the crystal's structure and ground state.", "The crystal's relaxation moved far from the starting structure."]}, "run_times": {"this_property": ["Our DFT code, r²SCAN single point with Bader charges (10 atoms, 288 k-points): 22 s on 16 vCPUs (Intel Xeon)."]}}